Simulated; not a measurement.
{"series": "Wet etching by HF₂⁻, with 1 further water molecule: Ge(GeH₃)–GeH₃, with H or OH on the centre", "what_changes": "the number of OH groups on the centre", "about": "These values are gathered from the members' own records, and the series may have further members that aren't given here. A pair of members is compared in the methods that have both. The methods disagree on it if two put it in opposite orders, each by more than any stated margin, and it's otherwise too close to tell if one is within that margin. Signs are counted likewise. A percentage is null where the mean size is within the margin. Agreement between methods doesn't show that they're right.", "quantities": [{"quantity": "the free-energy barrier at 25 °C, in kJ/mol, as the largest rise from the separate reactants, their complex or an intermediate", "methods_and_checks": ["Each cluster is a free molecule, whose name gives the bond that breaks after a dash, or as atoms 1 and 2 of its SMILES, and one step's rate isn't a film's etch rate. The functionals' values are def2-TZVPD single points by PySCF 2.15.1, in SMD water unless another continuum is named, on B3LYP-D4's structures, which a learned potential proposed, and with B3LYP-D4's vibrations. Any CCSD(T) is Psi4 1.11's DLPNO, with MP2's correction to the basis limit and ωB97M-V's solvation. The separate reactants are the cluster alone, and the etchant with its waters, each at 1 mol/L but for water, which is pure. Every method's barrier is along the path whose top is the lowest found by ωB97M-V, though it may start from a minimum beside that path, and every method's highest free energy is on that same path, which needn't be the lowest by the other methods. These calculations missed their check against measurements. ωB97M-V's barriers are 13 kJ/mol (17%) off on average for molecules in water, and order 49 of 53 clearly different pairs rightly, but its differences are about as far off as the measured ones are large. Against films' etch rates it's 27 kJ/mol (30%) off for Si, Ge and their compounds, and 44 (54%) too low for metals' oxides. It orders only 24 of 35 clear pairs of films rightly, and wrongly makes nitride faster than silica in dilute HF, and Ge slower than Si in H₂O₂.", "The continuum alone hydrates a small ion too weakly, so with few waters the separate reactants lie too high, by tens of kJ/mol where there are none, and the levels above them are too low. The barrier can still be much higher, with so little water to carry a proton or hydrate the group that leaves."], "members": [{"member": "GeH₂(GeH₃)–GeH₃", "note": "Direct. Its record lists a doubt.", "ωB97M-V": 141.0, "PBE0-D3(BJ)": 151.4, "r²SCAN-D4": 143.8, "LC-ωPBE-D3(BJ)": 160.3, "ωB97M-V in C-PCM": 147.6}, {"member": "Ge(GeH₃)(OH)₂–GeH₃", "note": "Associative.", "ωB97M-V": 112.8, "PBE0-D3(BJ)": 112.9, "r²SCAN-D4": 105.7, "LC-ωPBE-D3(BJ)": 131.5, "ωB97M-V in C-PCM": 110.7}], "agreement": {"margin": 4.0, "all methods": {"on_each_member's_sign": {"agree": 2, "disagree": 0}, "on_each_pair's_order": {"agree": 1, "disagree": 0}}, "PBE0-D3(BJ) against ωB97M-V": {"on_each_member's_sign": {"agree": 2, "disagree": 0}, "on_each_pair's_order": {"agree": 1, "disagree": 0}, "mean_difference": 5.25, "mean_absolute_difference_as_percent_of_the_mean_size": 4.1, "mean_absolute_difference_in_changes_between_members_as_percent_of_their_mean_size": 36.5}, "r²SCAN-D4 against ωB97M-V": {"on_each_member's_sign": {"agree": 2, "disagree": 0}, "on_each_pair's_order": {"agree": 1, "disagree": 0}, "mean_difference": -2.15, "mean_absolute_difference_as_percent_of_the_mean_size": 3.9, "mean_absolute_difference_in_changes_between_members_as_percent_of_their_mean_size": 35.1}, "LC-ωPBE-D3(BJ) against ωB97M-V": {"on_each_member's_sign": {"agree": 2, "disagree": 0}, "on_each_pair's_order": {"agree": 1, "disagree": 0}, "mean_difference": 19.0, "mean_absolute_difference_as_percent_of_the_mean_size": 15.0, "mean_absolute_difference_in_changes_between_members_as_percent_of_their_mean_size": 2.1}, "ωB97M-V in C-PCM against ωB97M-V": {"on_each_member's_sign": {"agree": 2, "disagree": 0}, "on_each_pair's_order": {"agree": 1, "disagree": 0}, "mean_difference": 2.25, "mean_absolute_difference_as_percent_of_the_mean_size": 3.4, "mean_absolute_difference_in_changes_between_members_as_percent_of_their_mean_size": 30.9}}}, {"quantity": "the path's highest free energy above the separate reactants at 25 °C, in kJ/mol", "methods_and_checks": ["Each cluster is a free molecule, whose name gives the bond that breaks after a dash, or as atoms 1 and 2 of its SMILES, and one step's rate isn't a film's etch rate. The functionals' values are def2-TZVPD single points by PySCF 2.15.1, in SMD water unless another continuum is named, on B3LYP-D4's structures, which a learned potential proposed, and with B3LYP-D4's vibrations. Any CCSD(T) is Psi4 1.11's DLPNO, with MP2's correction to the basis limit and ωB97M-V's solvation. The separate reactants are the cluster alone, and the etchant with its waters, each at 1 mol/L but for water, which is pure. Every method's barrier is along the path whose top is the lowest found by ωB97M-V, though it may start from a minimum beside that path, and every method's highest free energy is on that same path, which needn't be the lowest by the other methods. These calculations missed their check against measurements. ωB97M-V's barriers are 13 kJ/mol (17%) off on average for molecules in water, and order 49 of 53 clearly different pairs rightly, but its differences are about as far off as the measured ones are large. Against films' etch rates it's 27 kJ/mol (30%) off for Si, Ge and their compounds, and 44 (54%) too low for metals' oxides. It orders only 24 of 35 clear pairs of films rightly, and wrongly makes nitride faster than silica in dilute HF, and Ge slower than Si in H₂O₂.", "The continuum alone hydrates a small ion too weakly, so with few waters the separate reactants lie too high, by tens of kJ/mol where there are none, and the levels above them are too low. The barrier can still be much higher, with so little water to carry a proton or hydrate the group that leaves."], "members": [{"member": "GeH₂(GeH₃)–GeH₃", "ωB97M-V": 141.0, "PBE0-D3(BJ)": 151.4, "r²SCAN-D4": 143.8, "LC-ωPBE-D3(BJ)": 160.3, "ωB97M-V in C-PCM": 147.6}, {"member": "Ge(GeH₃)(OH)₂–GeH₃", "ωB97M-V": 112.8, "PBE0-D3(BJ)": 112.9, "r²SCAN-D4": 105.7, "LC-ωPBE-D3(BJ)": 131.5, "ωB97M-V in C-PCM": 110.7}], "agreement": {"margin": 4.0, "all methods": {"on_each_member's_sign": {"agree": 2, "disagree": 0}, "on_each_pair's_order": {"agree": 1, "disagree": 0}}, "PBE0-D3(BJ) against ωB97M-V": {"on_each_member's_sign": {"agree": 2, "disagree": 0}, "on_each_pair's_order": {"agree": 1, "disagree": 0}, "mean_difference": 5.25, "mean_absolute_difference_as_percent_of_the_mean_size": 4.1, "mean_absolute_difference_in_changes_between_members_as_percent_of_their_mean_size": 36.5}, "r²SCAN-D4 against ωB97M-V": {"on_each_member's_sign": {"agree": 2, "disagree": 0}, "on_each_pair's_order": {"agree": 1, "disagree": 0}, "mean_difference": -2.15, "mean_absolute_difference_as_percent_of_the_mean_size": 3.9, "mean_absolute_difference_in_changes_between_members_as_percent_of_their_mean_size": 35.1}, "LC-ωPBE-D3(BJ) against ωB97M-V": {"on_each_member's_sign": {"agree": 2, "disagree": 0}, "on_each_pair's_order": {"agree": 1, "disagree": 0}, "mean_difference": 19.0, "mean_absolute_difference_as_percent_of_the_mean_size": 15.0, "mean_absolute_difference_in_changes_between_members_as_percent_of_their_mean_size": 2.1}, "ωB97M-V in C-PCM against ωB97M-V": {"on_each_member's_sign": {"agree": 2, "disagree": 0}, "on_each_pair's_order": {"agree": 1, "disagree": 0}, "mean_difference": 2.25, "mean_absolute_difference_as_percent_of_the_mean_size": 3.4, "mean_absolute_difference_in_changes_between_members_as_percent_of_their_mean_size": 30.9}}}]}